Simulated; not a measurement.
{"formula": "Gd3BiO7", "space_group": "Cmcm", "property": "magnetic ground state among collinear orders", "method": {"name": "r²SCAN", "program": "dft", "known_error": "On compounds whose moments are Gd's in our tests, it told rightly whether a magnet has a net moment or is an antiferromagnet in 74 of 88, and gave a net moment to 14 of the 68 antiferromagnets. Its competing phases and elements may have used one too. Put on one zero, their energies agreed within 0.13 meV per atom in nine of ten, but about one magnetic run in fifty ended in another state."}, "notes": ["The moments are spins alone, and a site's is that within a sphere whose radius is about 0.4 of its atom's shortest bond.", "A label such as Gd1 counts that element's sites, in the structure's order.", "The values with spin–orbit coupling rest on a further run, with no atom moved and the spins started along c. All the others leave it out.", "The gap in r²SCAN is typically 20 to 30% too narrow, by our tests."], "caution": "Some of these results are doubtful; see the notes after them.", "values": {"magnetic_order": "antiferromagnetic", "kind_of_order_is_decided_in_this_method": false, "net_moment_μB_per_formula_unit": 0.0, "site_moments_μB": {"Gd1": [6.89, -6.89], "Gd2": [6.84, -6.84]}, "with_spin_orbit": {"sizes_of_spin_moments_μB": {"Gd": 6.82}}, "without_it_on_the_same_k_points": {"sizes_of_spin_moments_μB": {"Gd": 6.86}}, "list_of_orders": [{"order": "spins opposed in all of the Gd2–Gd2 pairs at 3.56 Å, all of the Gd1–Gd1 pairs at 3.85 Å, all of the Gd2–Gd2 pairs at 3.87 Å, none at 5.39 Å and none at 5.42 Å", "energy_meV_per_magnetic_atom": -2.8}, {"order": "the ground state's order (spins opposed in all of the Gd2–Gd2 pairs at 3.56 Å, all of the Gd1–Gd1 pairs at 3.85 Å, all of the Gd2–Gd2 pairs at 3.87 Å, all at 5.39 Å and none at 5.42 Å)", "energy_meV_per_magnetic_atom": -2.8}, {"order": "spins opposed in all of the Gd2–Gd2 pairs at 3.56 Å, all of the Gd1–Gd1 pairs at 3.85 Å, none of the Gd2–Gd2 pairs at 3.87 Å, all at 5.39 Å and all at 5.42 Å", "energy_meV_per_magnetic_atom": -2.5}, {"order": "parallel spins", "energy_meV_per_magnetic_atom": 0}]}, "structure": {"cell": {"a": 7.6, "b": 10.774, "c": 7.704}, "sites": [["Gd", "4a", 0, 0, 0], ["Gd", "8g", 0.2342, 0.2648, 0.25], ["Bi", "4b", 0, 0.5, 0], ["O", "4c", 0, 0.1366, 0.25], ["O", "4c", 0, 0.4202, 0.25], ["O", "4c", 0, 0.8698, 0.25], ["O", "16h", 0.2052, 0.3744, 0.5298]], "relaxed_in": "r²SCAN", "starting_structure": "a guess, made by putting other elements into another crystal's structure, and relaxing or resizing it with learned potentials"}, "ground_state": {"method": "r²SCAN", "program": "dft", "energy_above_hull_meV_per_atom": 7}, "notes_on_the_results": {"notes": ["By their coarse meshes of k-points, the list's energies can be several meV off.", "The crystal lies 7 meV per atom above another structure of this formula, one built by analogy with a form of Gd₃TaO₇, in space group P-1.", "The magnetic order is undecided, since the lowest states are too close to rank with confidence. One of them has a net moment of 7.0 μB per formula unit, and the values are for another. Spins are opposed in all of the Gd2–Gd2 pairs at 3.56 Å and in half of the Gd1–Gd2 pairs at 3.77 Å. The spins form (111) layers 1.1 to 1.3 Å apart, two up and two down.", "This is the lowest state found from 17 collinear starts. The list's distances and energies, per Gd, are from rougher runs with fewer k-points, on the structure relaxed from parallel spins. With the full k-points, and relaxed only where that promised a gain, this state lies 2.7 meV per Gd below parallel spins. Relaxing this order promised next to no gain, so its structure is the one to which the parallel start relaxed. The list leaves out further states, from −2.4 up."]}}